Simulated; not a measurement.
{"series": "The (111) films of ZrN (rock salt) with both faces ending in Zr", "what_changes": "the thickness", "about": "These values are gathered from the members' own records, and the series may have further members that aren't given here. A pair of members is compared in the methods that have both. The methods disagree on it if two put it in opposite orders, each by more than any stated margin, and it's otherwise too close to tell if one is within that margin. Signs are counted likewise. A percentage is null where the mean size is within the margin. Agreement between methods doesn't show that they're right.", "quantities": [{"quantity": "the ballistic conductance per area along [10-1], in 1/(fΩ m²)", "methods_and_checks": [{"for": ["0.40 nm, of Zr2N", "0.66 nm, of Zr3N2", "1.19 nm, of Zr5N4", "1.72 nm, of Zr7N6"], "about": "Plane-wave DFT in VASP, for perfect, free-standing cuts through the crystal, relaxed in r²SCAN in their shortest repeat, and scaled to each other method's lattice. Sizes are nominal. The ballistic conductance counts the open channels at 300 K, and isn't a resistivity. It hasn't been checked against measurements."}, {"for": ["3.04 nm, of Zr12N11"], "about": "Plane-wave DFT in VASP, for perfect, free-standing cuts through the crystal, relaxed in r²SCAN in their shortest repeat, and scaled to each other method's lattice. PBEsol+SOC has spin–orbit coupling. Sizes are nominal. The ballistic conductance counts the open channels at 300 K, and isn't a resistivity. It hasn't been checked against measurements."}], "members": [{"member": "0.40 nm, of Zr2N", "note": "It has moments in r²SCAN, unlike the bulk in these runs. r²SCAN tends to overestimate a metal's moments, so they may be too large or spurious.", "r²SCAN": 1.06, "PBEsol": 1.27, "RPBE": 1.05}, {"member": "0.66 nm, of Zr3N2", "note": "It has moments in r²SCAN, unlike the bulk in these runs. r²SCAN tends to overestimate a metal's moments, so they may be too large or spurious.", "r²SCAN": 0.542, "PBEsol": 0.671, "RPBE": 0.583}, {"member": "1.19 nm, of Zr5N4", "note": "It has moments in r²SCAN, unlike the bulk in these runs. r²SCAN tends to overestimate a metal's moments, so they may be too large or spurious.", "r²SCAN": 0.583, "PBEsol": 0.664, "RPBE": 0.569}, {"member": "1.72 nm, of Zr7N6", "note": "It has moments in r²SCAN, unlike the bulk in these runs. r²SCAN tends to overestimate a metal's moments, so they may be too large or spurious. The methods differ by over half on the largest moment, which is part of their spread. In PBEsol two starts ended in different states of the spins. ", "r²SCAN": 0.641, "PBEsol": 0.825, "RPBE": 0.655}, {"member": "3.04 nm, of Zr12N11", "note": "It has moments in r²SCAN, unlike the bulk in these runs. r²SCAN tends to overestimate a metal's moments, so they may be too large or spurious. The methods differ by over half on the largest moment, which is part of their spread. PBEsol's state has some spin, which PBEsol+SOC leaves out, so their difference needn't have the size, or even the sign, of spin–orbit coupling's own effect. In PBEsol and RPBE two starts ended in different states of the spins. ", "r²SCAN": 0.619, "PBEsol": 0.695, "RPBE": 0.611, "PBEsol+SOC": 0.717}], "agreement": {"margin": 0.03, "all methods": {"on_each_member's_sign": {"agree": 5, "disagree": 0}, "on_each_pair's_order": {"agree": 7, "disagree": 0, "too_close_to_tell": 3}}, "PBEsol against r²SCAN": {"on_each_member's_sign": {"agree": 5, "disagree": 0}, "on_each_pair's_order": {"agree": 7, "disagree": 0, "too_close_to_tell": 3}, "mean_difference": 0.136, "mean_absolute_difference_as_percent_of_the_mean_size": 19.7, "mean_absolute_difference_in_changes_between_members_as_percent_of_their_mean_size": 33.9}, "RPBE against r²SCAN": {"on_each_member's_sign": {"agree": 5, "disagree": 0}, "on_each_pair's_order": {"agree": 7, "disagree": 0, "too_close_to_tell": 3}, "mean_difference": 0.0046, "mean_absolute_difference_as_percent_of_the_mean_size": 2.5, "mean_absolute_difference_in_changes_between_members_as_percent_of_their_mean_size": 12.2}}}, {"quantity": "the ballistic conductance per area along [1-21], in 1/(fΩ m²)", "methods_and_checks": [{"for": ["0.40 nm, of Zr2N", "0.66 nm, of Zr3N2", "1.19 nm, of Zr5N4", "1.72 nm, of Zr7N6"], "about": "Plane-wave DFT in VASP, for perfect, free-standing cuts through the crystal, relaxed in r²SCAN in their shortest repeat, and scaled to each other method's lattice. Sizes are nominal. The ballistic conductance counts the open channels at 300 K, and isn't a resistivity. It hasn't been checked against measurements."}, {"for": ["3.04 nm, of Zr12N11"], "about": "Plane-wave DFT in VASP, for perfect, free-standing cuts through the crystal, relaxed in r²SCAN in their shortest repeat, and scaled to each other method's lattice. PBEsol+SOC has spin–orbit coupling. Sizes are nominal. The ballistic conductance counts the open channels at 300 K, and isn't a resistivity. It hasn't been checked against measurements."}], "members": [{"member": "0.40 nm, of Zr2N", "note": "It has moments in r²SCAN, unlike the bulk in these runs. r²SCAN tends to overestimate a metal's moments, so they may be too large or spurious.", "r²SCAN": 1.07, "PBEsol": 1.29, "RPBE": 1.06}, {"member": "0.66 nm, of Zr3N2", "note": "It has moments in r²SCAN, unlike the bulk in these runs. r²SCAN tends to overestimate a metal's moments, so they may be too large or spurious.", "r²SCAN": 0.556, "PBEsol": 0.684, "RPBE": 0.599}, {"member": "1.19 nm, of Zr5N4", "note": "It has moments in r²SCAN, unlike the bulk in these runs. r²SCAN tends to overestimate a metal's moments, so they may be too large or spurious.", "r²SCAN": 0.565, "PBEsol": 0.641, "RPBE": 0.546}, {"member": "1.72 nm, of Zr7N6", "note": "It has moments in r²SCAN, unlike the bulk in these runs. r²SCAN tends to overestimate a metal's moments, so they may be too large or spurious. The methods differ by over half on the largest moment, which is part of their spread. In PBEsol two starts ended in different states of the spins. ", "r²SCAN": 0.625, "PBEsol": 0.818, "RPBE": 0.642}, {"member": "3.04 nm, of Zr12N11", "note": "It has moments in r²SCAN, unlike the bulk in these runs. r²SCAN tends to overestimate a metal's moments, so they may be too large or spurious. The methods differ by over half on the largest moment, which is part of their spread. PBEsol's state has some spin, which PBEsol+SOC leaves out, so their difference needn't have the size, or even the sign, of spin–orbit coupling's own effect. In PBEsol and RPBE two starts ended in different states of the spins. ", "r²SCAN": 0.605, "PBEsol": 0.692, "RPBE": 0.602, "PBEsol+SOC": 0.718}], "agreement": {"margin": 0.03, "all methods": {"on_each_member's_sign": {"agree": 5, "disagree": 0}, "on_each_pair's_order": {"agree": 7, "disagree": 0, "too_close_to_tell": 3}}, "PBEsol against r²SCAN": {"on_each_member's_sign": {"agree": 5, "disagree": 0}, "on_each_pair's_order": {"agree": 7, "disagree": 0, "too_close_to_tell": 3}, "mean_difference": 0.141, "mean_absolute_difference_as_percent_of_the_mean_size": 20.6, "mean_absolute_difference_in_changes_between_members_as_percent_of_their_mean_size": 36.2}, "RPBE against r²SCAN": {"on_each_member's_sign": {"agree": 5, "disagree": 0}, "on_each_pair's_order": {"agree": 7, "disagree": 0, "too_close_to_tell": 3}, "mean_difference": 0.0056, "mean_absolute_difference_as_percent_of_the_mean_size": 2.7, "mean_absolute_difference_in_changes_between_members_as_percent_of_their_mean_size": 13.9}}}, {"quantity": "the excess energy over the bulk and any surplus element, for the nominal surface, as a mean of both faces, in J/m²", "methods_and_checks": [{"for": ["0.40 nm, of Zr2N", "0.66 nm, of Zr3N2", "1.19 nm, of Zr5N4", "1.72 nm, of Zr7N6"], "about": "Plane-wave DFT in VASP, for perfect, free-standing cuts through the crystal, relaxed in r²SCAN in their shortest repeat, and scaled to each other method's lattice. Sizes are nominal. The ballistic conductance counts the open channels at 300 K, and isn't a resistivity. It hasn't been checked against measurements."}, {"for": ["3.04 nm, of Zr12N11"], "about": "Plane-wave DFT in VASP, for perfect, free-standing cuts through the crystal, relaxed in r²SCAN in their shortest repeat, and scaled to each other method's lattice. PBEsol+SOC has spin–orbit coupling. Sizes are nominal. The ballistic conductance counts the open channels at 300 K, and isn't a resistivity. It hasn't been checked against measurements."}], "members": [{"member": "0.40 nm, of Zr2N", "note": "It has moments in r²SCAN, unlike the bulk in these runs. r²SCAN tends to overestimate a metal's moments, so they may be too large or spurious.", "r²SCAN": 1.8, "PBEsol": 1.88, "RPBE": 1.59}, {"member": "0.66 nm, of Zr3N2", "note": "It has moments in r²SCAN, unlike the bulk in these runs. r²SCAN tends to overestimate a metal's moments, so they may be too large or spurious.", "r²SCAN": 1.88, "PBEsol": 2.04, "RPBE": 1.71}, {"member": "1.19 nm, of Zr5N4", "note": "It has moments in r²SCAN, unlike the bulk in these runs. r²SCAN tends to overestimate a metal's moments, so they may be too large or spurious.", "r²SCAN": 1.83, "PBEsol": 1.96, "RPBE": 1.65}, {"member": "1.72 nm, of Zr7N6", "note": "It has moments in r²SCAN, unlike the bulk in these runs. r²SCAN tends to overestimate a metal's moments, so they may be too large or spurious. The methods differ by over half on the largest moment, which is part of their spread. In PBEsol two starts ended in different states of the spins. ", "r²SCAN": 1.8, "PBEsol": 1.92, "RPBE": 1.61}, {"member": "3.04 nm, of Zr12N11", "note": "It has moments in r²SCAN, unlike the bulk in these runs. r²SCAN tends to overestimate a metal's moments, so they may be too large or spurious. The methods differ by over half on the largest moment, which is part of their spread. PBEsol's state has some spin, which PBEsol+SOC leaves out, so their difference needn't have the size, or even the sign, of spin–orbit coupling's own effect. In PBEsol and RPBE two starts ended in different states of the spins. ", "r²SCAN": 1.78, "PBEsol": 1.9, "RPBE": 1.59}], "agreement": {"margin": 0.03, "all methods": {"on_each_member's_sign": {"agree": 5, "disagree": 0}, "on_each_pair's_order": {"agree": 5, "disagree": 0, "too_close_to_tell": 5}}, "PBEsol against r²SCAN": {"on_each_member's_sign": {"agree": 5, "disagree": 0}, "on_each_pair's_order": {"agree": 5, "disagree": 0, "too_close_to_tell": 5}, "mean_difference": 0.122, "mean_absolute_difference_as_percent_of_the_mean_size": 6.7, "mean_absolute_difference_in_changes_between_members_as_percent_of_their_mean_size": 73.9}, "RPBE against r²SCAN": {"on_each_member's_sign": {"agree": 5, "disagree": 0}, "on_each_pair's_order": {"agree": 5, "disagree": 0, "too_close_to_tell": 5}, "mean_difference": -0.188, "mean_absolute_difference_as_percent_of_the_mean_size": 10.3, "mean_absolute_difference_in_changes_between_members_as_percent_of_their_mean_size": 39.1}}}]}